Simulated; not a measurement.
{"formula": "Mn2Co4GaSi", "space_group": "R-3m", "property": "orbital make-up of the electronic states", "method": {"name": "r²SCAN, with Löwdin's projections of the states", "program": "our DFT code", "known_error": "In our tests on 61 crystals, our DFT code and VASP agreed within 0.05 eV on a centre and 1 point on a share nine times in ten, but another choice of orbitals often changes a share by 10 to 60% of itself, and typically moves a centre by 0.1 eV, or by 0.3 for an early metal's d and 0.7 for a metal's p."}, "notes": ["Our DFT code projects the states on free atoms' orbitals, made orthogonal by Löwdin's method, and our own script averages over energy, so counts and shares are approximate.", "A shell's centre is the mean energy of the middle 80% of its filled states, over all its element's atoms, and its marks are the means around their 10% and 90% points. Its count includes its share of the bonds, so a formally empty shell has one too.", "Energies are from the Fermi level, and states are counted down to −12 eV, or −17 for Ga 4s, Ga 4p and Si 3p. A shell may have gaps between its marks, so its centre is a mean and needn't be a level. Weight in a distant band can pull a mark far out, and the centre too.", "Densities of states are of both spins, and are converged to about 5%, except beside narrow peaks and in dips. Those at the Fermi level are averaged over about 0.1 eV, so beside a steep edge they take in its tail.", "The rest of the states lies in shells that aren't named, such as most elements' outer s, or in no orbital, as between the atoms. Most metals' empty p shells aren't projected on, so their neighbours' counts and shares take in part of that weight.", "The remaining notes are on the crystal's structure and ground state.", "r²SCAN can give a metal moments that are too large, or that the real one lacks, and can choose the wrong order."], "values": {"filled_shells": {"Mn 3d": {"electrons_per_atom": 5.8, "centre_eV": -2.31, "lower_mark_eV": -4.6, "upper_mark_eV": -0.8}, "Co 3d": {"electrons_per_atom": 8.0, "centre_eV": -1.88, "lower_mark_eV": -4.0, "upper_mark_eV": -0.6}, "Ga 4s": {"electrons_per_atom": 1.2, "centre_eV": -7.69, "lower_mark_eV": -9.3, "upper_mark_eV": -3.5}, "Ga 4p": {"electrons_per_atom": 2.7, "centre_eV": -3.84, "lower_mark_eV": -6.5, "upper_mark_eV": -1.3}, "Si 3p": {"electrons_per_atom": 3.2, "centre_eV": -4.56, "lower_mark_eV": -6.5, "upper_mark_eV": -1.7}}, "states_at_the_fermi_level_per_eV_per_atom": 0.4, "mean_states_per_eV_per_atom_in_ranges_from_the_fermi_level": {"−1.5 to 0 eV": 1.66, "−0.3 to 0 eV": 0.47, "0 to 0.3 eV": 0.33, "0 to 1.5 eV": 0.22}, "shares_at_the_fermi_level_percent": {"Co 3d": 53, "Mn 3d": 31, "Si 3p": 4, "Ga 4p": 4, "Ga 4s": 1, "the rest": 7}, "states_at_the_fermi_level_per_eV_per_atom_of_its_element": {"Mn 3d": 0.49, "Co 3d": 0.42, "Ga 4s": 0.016, "Ga 4p": 0.13, "Si 3p": 0.14}}, "structure": {"cell": {"a": 3.977, "c": 19.493}, "sites": [["Mn", "6c", 0, 0, 0.2506], ["Co", "6c", 0, 0, 0.1276], ["Co", "6c", 0, 0, 0.3781], ["Ga", "3a", 0, 0, 0], ["Si", "3b", 0, 0, 0.5]], "relaxed_in": "r²SCAN", "starting_structure": "a guess, made by putting other elements into another crystal's structure, and relaxing or resizing it with learned potentials"}, "ground_state": {"method": "r²SCAN", "program": "our DFT code", "energy_above_hull_meV_per_atom": 0, "magnetic_order": "ferromagnetic"}, "notes_on_the_results": {"notes": ["Within 1.5 eV of the Fermi level the density of states, per eV and atom and averaged over about 0.1 eV, is highest (3.16) at −1.20 eV. It stays above half of that from −1.78 to −0.83 eV, which reaches beyond those 1.5 eV. Within 1.5 eV of the Fermi level it is lowest (0.16) at +1.30 eV."]}, "run_times": {"this_property": ["Our DFT code, r²SCAN single point with density of states (8 atoms, 11×11×11 k-mesh, 19×19×19 k-mesh for the density of states, spin-polarised): 79 s on 16 vCPUs (AMD EPYC)."]}}